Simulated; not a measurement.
{"formula": "V7S12", "space_group": "C2/m", "property": "band gap", "method": {"name": "HSE06, without phonons or spin–orbit coupling", "program": "dft", "known_error": "In our tests HSE06 gave no result for about one crystal in 500."}, "notes": ["The remaining notes are on the crystal's structure and ground state.", "Without a U, r²SCAN+rVV10 can turn an insulating sulfide or selenide with moments into a metal, as r²SCAN did GaV₄S₈ in our tests, though most such metals had no gap in HSE06 either.", "r²SCAN+rVV10 can give a metal moments that are too large, or that the real one lacks, and can choose the wrong order.", "r²SCAN's large moments on V made several metals' volumes over 5% too large in our tests."], "values": {"band_gap_eV": null}, "structure": {"cell": {"a": 5.541, "b": 9.579, "c": 12.07, "beta": 98.89}, "sites": [["V", "2a", 0, 0, 0], ["V", "4i", 0.0817, 0, 0.2514], ["V", "8j", 0.0864, 0.3325, 0.2507], ["S", "4i", 0.2086, 0, 0.6271], ["S", "4i", 0.2899, 0, 0.8728], ["S", "8j", 0.2087, 0.166, 0.128], ["S", "8j", 0.209, 0.3348, 0.6277]], "relaxed_in": "r²SCAN+rVV10", "starting_structure": "a guess, made by putting other elements into another crystal's structure, and relaxing or resizing it with learned potentials"}, "ground_state": {"method": "r²SCAN+rVV10", "program": "dft", "energy_above_hull_meV_per_atom": 33, "band_gap_eV": 0.0, "magnetic_order": "antiferromagnetic"}, "notes_on_the_results": {"notes": ["HSE06 gave no result. The run of HSE06 didn't finish."]}, "run_times": {"this_property": ["HSE06 single point with band energies, unfinished, 2 runs (38 atoms, 30 k-points, bands at 2 k-points, spin-polarised): 10 h each on 32 vCPUs (AMD EPYC).", "PBEsol+U single point, 6 runs (38 atoms, 9 k-points, spin-polarised): 20 to 45 s each on 4 vCPUs (AMD EPYC), summing to 3.6 min.", "PBEsol+U search for the lowest filling of the orbitals (38 atoms, 9 k-points, spin-polarised, light settings): 14 min on 4 vCPUs (AMD EPYC).", "Together these used 641 vCPU-hours."]}}